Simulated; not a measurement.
{"material": "Fddd TiSi₂(111) on Fm-3m MnSe(100)", "family": "metals on semiconductors and insulators", "design": {"substrate": "MnSe", "film": "TiSi2", "fit": 1}, "method": "One abrupt interface between two stoichiometric slabs in vacuum, at 0 K, with the film strained to the substrate. Indices are on the axes of each space group's standard setting. Each crystal was relaxed beforehand in r²SCAN+rVV10 in VASP. The learned potential PET-MAD ranked its faces and endings, and with D3 chose the arrangement, and but for magnetic metals and some other magnets set the film's thinning and inner displacements and each slab's far face, which DFT holds as they are. r²SCAN+rVV10 in our DFT code (PAW, 480 eV, dipole correction) relaxed up to 6 Å on each side of the interface, and the same atoms of each slab alone, for up to three pairs of endings. The values are those of the pair with the highest work of separation less the cost of its two cuts, which is the potential's less what the bare slabs gain in DFT. Band edges are those of the unstrained bulk crystals in HSE06, plus any spin–orbit shift from r²SCAN in VASP, lined up by the atoms' potentials in each slab's middle, and followed to the interface along any field there.", "check_against_measurements": {"summary": "The barriers were compared with published measurements on 249 pairs, whatever face was measured and with a pair's two barriers related by its measured gap, and were 0.45 eV off for electrons and 0.53 for holes (root mean square), with the largest misses on wide gaps. Their differences between two substrates under one metal beat predicting none, though for electrons only narrowly without the gaps of over 5 eV, but those between two metals on one substrate didn't: they were 0.44 eV off against 0.38, though 70% of those measured at 0.2 eV or more had the right sign. The works were compared with those of 62 pairs, mostly from liquid drops on ceramics or glass and then raised by 28% (the median by which the solid metals' calculated surface energies exceed their liquids' measured surface tensions), and were 0.76 J/m² too high on average, most of all on nitrides, SiC and diamond, and their differences were worse than predicting none (1.04 against 0.54 J/m²). The dipole is unchecked. Where two metals' barriers were calculated to differ by 0.65 eV or more, the measured difference was typically a third of that, so a ranking of metals is the calculation's, and may not hold in real contacts. The 25 electron barriers that were calculated at 0.6 eV or less, with 1.5 eV or more for holes, were 0.5 eV too low on average. About a fifth of the library was added after this comparison: most of its magnets, ordered alloys and semimetals, every crystal of over 24 atoms, and those with Pr, Nd or a noble gas. Eleven electron barriers with those metals, seven of them Cr's, were then 0.77 eV off, or 0.43 without Cr on BN, which was 2.2 eV too low. Three more were stopped unfinished.", "properties": {"electron barrier": {"bar": "missed, with an error in a change of substrate of 0.63 eV, against a bar of 0.40 and 1.31 for predicting no change", "least_change_taken_as_resolved": "0.65 eV"}, "hole barrier": {"bar": "missed, with an error in a change of substrate of 0.80 eV, against a bar of 0.40 and 1.71 for predicting no change", "least_change_taken_as_resolved": "0.8 eV"}}, "failed": {"a barrier's change between two metals on one substrate": "an error of 0.44 eV, against a bar of 0.40 and 0.38 for predicting no change", "work of separation": "an error in a change of 1.04 J/m², against a bar of 0.45 and 0.54 for predicting no change"}}, "known_limit": "Against measurements of liquid metals on crystals with a gap, this method's works of separation did worse than predicting no change. They are those of ideal, clean faces, and can be many times the measured ones, above all on diamond, SiC and nitrides. Our DFT code often warns that a k-mesh, which is shifted off Γ, lacks the crystal's symmetry. For 107 bulk crystals with that warning, the HSE06 gaps were within 0.1 eV of VASP's. Its effect on the slabs is untested.", "warnings": ["HSE06 can miss a magnet's gap by over 1 eV. It makes those of iron(III)'s and chromium(III)'s oxides too wide, and those of manganese(II)'s compounds too narrow.", "Nothing tests how far the two crystals would react in time, or whether this interface could be grown. Other faces, endings or oxygen contents can give very different values."], "substrate": {"formula": "MnSe", "space_group": "Fm-3m", "lattice_lengths_A": [5.398, 5.398, 5.398], "face": "(100)", "cells_in_the_ending": 1, "outer_planes_before_relaxing": "Mn₂Se₂, Mn₂Se₂ at 2.7 Å", "on_the_relaxed_bare_face": "each element's outermost atom lies at a depth of 0.0 Å for Se and 0.3 Å for Mn", "space_group_note": "The group is that without the spins. The cell was relaxed in a magnetic order of lower symmetry.", "hse06_gap_eV": 2.2, "r2scan_rvv10_gap_without_spin_orbit_coupling_eV": 1.45, "spin_orbit_coupling_included": true, "bare_ionisation_energy_eV": 4.96, "bare_electron_affinity_eV": 2.76}, "film": {"formula": "TiSi2", "space_group": "Fddd", "lattice_lengths_A": [4.777, 8.226, 8.508], "face": "(111)", "cells_in_the_ending": 1, "outer_planes_before_relaxing": "Si, Si at 0.9 Å, Ti at 1.3 Å, Ti at 2.2 Å (the cut goes through a plane of Si₂, and leaves it partly filled, with Si)", "on_the_relaxed_bare_face": "each element's outermost atom lies at a depth of 0.0 Å for Si and 1.0 Å for Ti", "note": "The lattice lengths are the unstrained crystal's, and the bare levels the strained film's.", "bare_work_function_eV": 4.59}, "fit": "4 cells of TiSi₂(111) on 3 of MnSe(100), with [2-1-1] along [01-1], in 87.4 Å² and 204 atoms; the film is strained by +0.8% and −3.6% in the plane and +1.0% along its normal", "values": {"electron_barrier_eV": 1.56, "hole_barrier_eV": 0.64, "work_of_separation_J_per_m2": 0.62, "shortest_distance_across_A": 2.6, "interface_dipole_eV": 0.27}, "standard_errors": {}, "definitions": {"electron_barrier_eV": "The substrate's conduction edge less the Fermi level.", "hole_barrier_eV": "The Fermi level less the substrate's valence edge.", "work_of_separation_J_per_m2": "The energy to part the interface into two relaxed slabs, with the film still strained.", "shortest_distance_across_A": "The shortest distance between an atom of the substrate and one of the film.", "interface_dipole_eV": "How far joining raises the film's levels against the substrate's, from where a common vacuum level puts them."}, "search": ["the learned potential PET-MAD, with D3's dispersion, relaxed 32 placings, and has a work of separation of 0.60 J/m² for this one", "MnSe ends, before relaxing and in one cell of its face, in Mn₂Se₂, Mn₂Se₂ at 2.7 Å", "TiSi₂ ends, before relaxing and in one cell of its face, in Si, Si at 0.9 Å, Ti at 1.3 Å, Ti at 2.2 Å (the cut goes through a plane of Si₂, and leaves it partly filled, with Si)", "the potential has no spin, and was given Mg in place of Mn"], "other_endings": [], "bonding": "shortest distance across 2.60 Å (Si–Se, the film's atom first); contacts within 1.17 times their covalent radii and 0.7 Å of both atoms' shortest: Si–Se 2.3 per nm² at 2.60–2.68 Å, Si–Mn 2.3 per nm² at 2.73–2.77 Å", "magnetism": ["bulk MnSe is antiferromagnetic, with 4.4 µB on Mn, which came lowest from 3 collinear starts in VASP's r²SCAN before it was relaxed, by 59 meV for each magnetic atom; longer and non-collinear orders weren't tried, and the real crystal's may differ", "in our DFT code's spheres, which differ from VASP's, its magnetic atoms nearest the interface have 4.3 µB on Mn, against 4.3 µB on Mn at the bare face; inside the slab they have 4.4 µB on Mn", "MnSe's cells are counted as magnetic ones, and its slab's moments needn't cancel", "MnSe's spin–orbit shifts are for one arbitrary direction of its spins", "with spins started as in the bulk, the joined cell has 0.0 µB, and its parts 0.0"], "moments_of_the_structures_atoms_bohr_magnetons": [4.36, 0.02, -4.36, -0.02, 4.38, -0.01, -4.38, 0.01, 4.36, 0.0, -4.36, -0.0, 4.35, -0.0, -4.35, 0.0, 4.35, -0.0, -4.35, -0.0, 4.35, 0.0, -4.35, -0.0, 4.36, 0.0, -4.36, 0.0, 4.34, 0.0, -4.34, -0.0, 4.34, -0.0, -4.34, 0.01, 4.36, 0.02, -4.36, -0.02, 4.38, -0.01, -4.38, 0.01, 4.36, 0.0, -4.36, -0.0, 4.35, -0.0, -4.35, 0.0, 4.35, 0.0, -4.35, 0.0, 4.35, 0.0, -4.35, -0.0, 4.36, -0.0, -4.36, -0.0, 4.33, 0.01, -4.34, -0.0, 4.32, -0.0, -4.34, 0.02, 4.36, 0.02, -4.36, -0.02, 4.38, -0.01, -4.38, 0.01, 4.36, 0.0, -4.36, -0.0, 4.35, -0.0, -4.35, 0.0, 4.35, 0.0, -4.35, -0.0, 4.35, 0.0, -4.35, -0.0, 4.36, -0.0, -4.36, 0.0, 4.33, 0.0, -4.33, -0.0, 4.29, -0.01, -4.28, -0.0, -0.0, -0.0, -0.0, 0.0, 0.0, 0.0, 0.0, 0.0, 0.0, -0.0, -0.0, 0.0, -0.0, -0.0, 0.01, 0.01, 0.0, -0.0, 0.0, 0.01, 0.01, 0.0, -0.01, -0.01, -0.0, -0.0, 0.0, 0.0, -0.0, 0.0, 0.0, 0.0, 0.0, -0.0, 0.0, -0.0, -0.0, 0.0, 0.0, 0.01, 0.0, -0.0, -0.0, 0.0, -0.0, 0.02, 0.0, -0.0, 0.0, 0.0, -0.0, -0.0, 0.0, -0.0, 0.0, -0.0, -0.0, 0.0, -0.0, 0.0, -0.0, 0.0, 0.0, -0.01, -0.0, 0.0, -0.0, -0.0, -0.01, 0.01, 0.01, -0.0, -0.0, 0.0, 0.0, -0.0, 0.0, -0.0, 0.0, -0.0, -0.0, -0.0, 0.0, 0.0, 0.0, 0.0, -0.01, -0.01, -0.0, 0.0, 0.0, -0.01, -0.0, -0.02, 0.0, 0.01], "structure": {"cell_A": [[0.0, 7.63, 0.0], [-11.459, 0.0, 0.0], [0.0, 0.0, 51.84]], "symbols": "Mn Se Mn Se Mn Se Mn Se Mn Se Mn Se Mn Se Mn Se Mn Se Mn Se Mn Se Mn Se Mn Se Mn Se Mn Se Mn Se Mn Se Mn Se Mn Se Mn Se Mn Se Mn Se Mn Se Mn Se Mn Se Mn Se Mn Se Mn Se Mn Se Mn Se Mn Se Mn Se Mn Se Mn Se Mn Se Mn Se Mn Se Mn Se Mn Se Mn Se Mn Se Mn Se Mn Se Mn Se Mn Se Mn Se Mn Se Mn Se Mn Se Mn Se Mn Se Mn Se Mn Se Mn Se Si Si Ti Ti Si Si Si Si Ti Ti Si Si Si Si Ti Ti Si Si Si Si Ti Ti Si Si Si Si Ti Ti Si Si Si Si Ti Ti Si Si Si Si Ti Ti Si Si Si Si Ti Ti Si Si Si Si Ti Ti Si Si Si Si Ti Ti Si Si Si Si Ti Ti Si Si Si Si Ti Ti Si Si Si Si Ti Ti Si Si Si Si Ti Ti Si Si Si Si Ti Ti Si Si Si Si Ti Ti Si Si", "substrate_atoms": 108, "positions_from_the_learned_potential_A": [[-7.64, 7.61, 6.96], [-5.73, 1.88, 6.74], [-7.64, 3.79, 6.96], [-5.73, 5.69, 6.74], [-5.73, 1.88, 9.49], [-7.64, 3.79, 9.6], [-5.73, 5.7, 9.49], [-7.64, 7.6, 9.6], [-7.64, 3.79, 12.31], [-5.73, 5.7, 12.31], [-7.64, 7.6, 12.31], [-5.73, 1.88, 12.31], [-5.73, 5.7, 15.01], [-7.64, 7.61, 15.01], [-5.73, 1.88, 15.01], [-7.64, 3.79, 15.01], [-7.64, 7.61, 17.71], [-5.73, 1.89, 17.71], [-7.64, 3.8, 17.71], [-5.73, 5.7, 17.71], [-5.73, 1.89, 20.41], [-7.64, 3.8, 20.41], [-5.73, 5.71, 20.41], [-7.64, 7.62, 20.41], [-7.64, 3.81, 23.11], [-5.73, 5.71, 23.11], [-7.64, 7.62, 23.11], [-5.73, 1.9, 23.11], [-5.73, 5.74, 25.8], [-7.64, 7.61, 25.87], [-5.74, 1.88, 25.86], [-7.61, 3.82, 25.83], [-7.69, 0.03, 28.64], [-5.71, 1.87, 28.6], [-3.84, 3.84, 28.56], [-5.75, 5.72, 28.65], [-3.82, 7.61, 6.96], [-1.91, 1.88, 6.74], [-3.82, 3.79, 6.96], [-1.91, 5.69, 6.74], [-1.91, 1.88, 9.49], [-3.82, 3.79, 9.6], [-1.91, 5.7, 9.49], [-3.82, 7.6, 9.6], [-3.82, 3.79, 12.31], [-1.91, 5.7, 12.31], [-3.82, 7.6, 12.31], [-1.91, 1.88, 12.31], [-1.91, 5.7, 15.01], [-3.82, 7.61, 15.01], [-1.91, 1.88, 15.01], [-3.82, 3.79, 15.01], [-3.82, 7.61, 17.71], [-1.91, 1.89, 17.71], [-3.82, 3.8, 17.71], [-1.91, 5.7, 17.71], [-1.91, 1.89, 20.41], [-3.82, 3.8, 20.41], [-1.91, 5.71, 20.41], [-3.82, 7.62, 20.41], [-3.82, 3.81, 23.11], [-1.91, 5.71, 23.11], [-3.82, 7.62, 23.11], [-1.91, 1.9, 23.11], [-1.9, 5.71, 25.86], [-3.81, 0.0, 25.84], [-1.91, 1.93, 25.8], [-3.84, 3.81, 25.87], [-3.8, 7.61, 28.52], [-1.93, 1.89, 28.68], [-11.43, 3.82, 28.57], [-1.9, 5.7, 28.54], [-0.0, 7.61, 6.96], [-9.55, 1.88, 6.74], [-0.0, 3.79, 6.96], [-9.55, 5.69, 6.74], [-9.55, 1.88, 9.49], [-0.0, 3.79, 9.6], [-9.55, 5.7, 9.49], [-0.0, 7.6, 9.6], [-11.46, 3.79, 12.31], [-9.55, 5.7, 12.31], [-11.46, 7.6, 12.31], [-9.55, 1.88, 12.31], [-9.55, 5.7, 15.01], [-11.46, 7.61, 15.01], [-9.55, 1.88, 15.01], [-11.46, 3.79, 15.01], [-11.46, 7.61, 17.71], [-9.55, 1.89, 17.71], [-11.46, 3.8, 17.71], [-9.55, 5.7, 17.71], [-9.55, 1.89, 20.41], [-11.46, 3.8, 20.41], [-9.55, 5.71, 20.41], [-11.46, 7.62, 20.41], [-11.46, 3.81, 23.11], [-9.55, 5.71, 23.11], [-11.46, 7.62, 23.11], [-9.55, 1.9, 23.11], [-9.55, 5.71, 25.84], [-0.02, 0.0, 25.84], [-9.55, 1.89, 25.85], [-0.0, 3.79, 25.85], [-11.44, 7.59, 28.5], [-9.58, 1.88, 28.53], [-7.66, 3.75, 28.47], [-9.52, 5.67, 28.59], [-0.06, 4.64, 45.1], [-10.96, 0.68, 44.57], [-7.06, 6.75, 44.16], [-9.83, 6.06, 43.39], [-8.94, 0.77, 42.76], [-0.27, 7.63, 42.06], [-7.9, 6.09, 41.72], [-10.65, 5.34, 40.79], [-9.78, 0.02, 40.44], [-6.84, 6.91, 39.56], [-8.79, 5.41, 39.21], [-8.76, 0.84, 38.3], [-10.61, 6.9, 37.98], [-7.71, 6.15, 37.07], [-9.67, 4.64, 36.72], [-9.58, 0.09, 35.83], [-0.12, 6.22, 35.51], [-8.62, 5.46, 34.55], [-7.64, 0.1, 34.2], [-10.44, 6.99, 33.55], [-9.57, 1.69, 32.89], [-9.51, 4.79, 32.08], [-8.43, 7.06, 31.71], [-10.74, 6.96, 31.24], [-5.79, 4.64, 45.1], [-5.23, 0.68, 44.57], [-1.33, 6.75, 44.16], [-4.1, 6.06, 43.39], [-3.21, 0.77, 42.76], [-6.0, 7.63, 42.06], [-2.17, 6.09, 41.72], [-4.92, 5.34, 40.79], [-4.05, 0.02, 40.44], [-1.11, 6.91, 39.56], [-3.06, 5.41, 39.21], [-3.03, 0.84, 38.3], [-4.88, 6.9, 37.98], [-1.98, 6.15, 37.07], [-3.94, 4.64, 36.72], [-3.87, 0.09, 35.84], [-5.85, 6.22, 35.47], [-2.89, 5.47, 34.56], [-1.91, 0.1, 34.26], [-4.69, 6.99, 33.46], [-3.77, 1.68, 32.93], [-3.71, 4.72, 32.13], [-2.86, 7.04, 31.75], [-5.12, 6.63, 31.01], [-2.93, 0.83, 45.1], [-2.36, 4.49, 44.57], [-9.92, 2.94, 44.16], [-1.24, 2.25, 43.39], [-0.35, 4.58, 42.76], [-3.14, 3.81, 42.06], [-10.76, 2.28, 41.72], [-2.06, 1.52, 40.79], [-1.19, 3.84, 40.44], [-9.7, 3.1, 39.56], [-0.2, 1.59, 39.21], [-0.16, 4.65, 38.3], [-2.02, 3.08, 37.98], [-10.58, 2.33, 37.07], [-1.08, 0.83, 36.72], [-0.99, 3.91, 35.84], [-2.97, 2.41, 35.49], [-0.03, 1.67, 34.56], [-10.52, 3.92, 34.22], [-1.82, 3.2, 33.48], [-0.95, 5.52, 32.91], [-0.95, 0.96, 32.14], [-11.41, 3.26, 31.73], [-2.21, 2.96, 31.05], [-8.66, 0.83, 45.1], [-8.09, 4.49, 44.57], [-4.19, 2.94, 44.16], [-6.97, 2.25, 43.39], [-6.08, 4.58, 42.76], [-8.87, 3.81, 42.06], [-5.03, 2.28, 41.72], [-7.79, 1.52, 40.79], [-6.92, 3.84, 40.44], [-3.97, 3.1, 39.56], [-5.93, 1.59, 39.21], [-5.89, 4.65, 38.3], [-7.75, 3.08, 37.98], [-4.85, 2.33, 37.07], [-6.81, 0.83, 36.72], [-6.73, 3.9, 35.83], [-8.72, 2.4, 35.49], [-5.75, 1.64, 34.54], [-4.76, 3.91, 34.25], [-7.58, 3.16, 33.52], [-6.68, 5.48, 32.91], [-6.55, 0.91, 32.05], [-5.59, 3.22, 31.82], [-7.89, 3.04, 31.2]], "relaxed_positions_A": [[-7.64, 7.61, 6.96], [-5.73, 1.88, 6.74], [-7.64, 3.79, 6.96], [-5.73, 5.69, 6.74], [-5.73, 1.88, 9.49], [-7.64, 3.79, 9.6], [-5.73, 5.7, 9.49], [-7.64, 7.6, 9.6], [-7.64, 3.79, 12.31], [-5.73, 5.7, 12.31], [-7.64, 7.6, 12.31], [-5.73, 1.88, 12.31], [-5.73, 5.7, 15.01], [-7.64, 7.61, 15.01], [-5.73, 1.88, 15.01], [-7.64, 3.79, 15.01], [-7.64, 7.61, 17.71], [-5.73, 1.89, 17.71], [-7.64, 3.8, 17.71], [-5.73, 5.7, 17.71], [-5.73, 1.89, 20.41], [-7.64, 3.8, 20.41], [-5.73, 5.71, 20.41], [-7.64, 7.62, 20.41], [-7.64, 3.81, 23.11], [-5.73, 5.71, 23.11], [-7.64, 7.62, 23.11], [-5.73, 1.9, 23.11], [-5.73, 5.73, 25.81], [-7.63, 7.6, 25.85], [-5.73, 1.87, 25.89], [-7.61, 3.81, 25.83], [-7.68, 0.06, 28.66], [-5.71, 1.87, 28.56], [-3.81, 3.85, 28.63], [-5.75, 5.72, 28.61], [-3.82, 7.61, 6.96], [-1.91, 1.88, 6.74], [-3.82, 3.79, 6.96], [-1.91, 5.69, 6.74], [-1.91, 1.88, 9.49], [-3.82, 3.79, 9.6], [-1.91, 5.7, 9.49], [-3.82, 7.6, 9.6], [-3.82, 3.79, 12.31], [-1.91, 5.7, 12.31], [-3.82, 7.6, 12.31], [-1.91, 1.88, 12.31], [-1.91, 5.7, 15.01], [-3.82, 7.61, 15.01], [-1.91, 1.88, 15.01], [-3.82, 3.79, 15.01], [-3.82, 7.61, 17.71], [-1.91, 1.89, 17.71], [-3.82, 3.8, 17.71], [-1.91, 5.7, 17.71], [-1.91, 1.89, 20.41], [-3.82, 3.8, 20.41], [-1.91, 5.71, 20.41], [-3.82, 7.62, 20.41], [-3.82, 3.81, 23.11], [-1.91, 5.71, 23.11], [-3.82, 7.62, 23.11], [-1.91, 1.9, 23.11], [-1.9, 5.69, 25.87], [-3.81, -0.01, 25.82], [-1.92, 1.92, 25.82], [-3.84, 3.8, 25.87], [-3.8, 7.62, 28.49], [-1.92, 1.87, 28.58], [-11.43, 3.85, 28.55], [-1.89, 5.71, 28.51], [-0.0, 7.61, 6.96], [-9.55, 1.88, 6.74], [-0.0, 3.79, 6.96], [-9.55, 5.69, 6.74], [-9.55, 1.88, 9.49], [-0.0, 3.79, 9.6], [-9.55, 5.7, 9.49], [-0.0, 7.6, 9.6], [-11.46, 3.79, 12.31], [-9.55, 5.7, 12.31], [-11.46, 7.6, 12.31], [-9.55, 1.88, 12.31], [-9.55, 5.7, 15.01], [-11.46, 7.61, 15.01], [-9.55, 1.88, 15.01], [-11.46, 3.79, 15.01], [-11.46, 7.61, 17.71], [-9.55, 1.89, 17.71], [-11.46, 3.8, 17.71], [-9.55, 5.7, 17.71], [-9.55, 1.89, 20.41], [-11.46, 3.8, 20.41], [-9.55, 5.71, 20.41], [-11.46, 7.62, 20.41], [-11.46, 3.81, 23.11], [-9.55, 5.71, 23.11], [-11.46, 7.62, 23.11], [-9.55, 1.9, 23.11], [-9.55, 5.71, 25.86], [-0.02, -0.01, 25.83], [-9.55, 1.88, 25.86], [0.0, 3.79, 25.82], [-11.45, 7.6, 28.53], [-9.59, 1.89, 28.5], [-7.68, 3.74, 28.5], [-9.51, 5.67, 28.52], [-0.06, 4.65, 45.12], [-10.96, 0.68, 44.58], [-7.06, 6.76, 44.17], [-9.83, 6.07, 43.41], [-8.94, 0.77, 42.78], [-0.27, 7.63, 42.07], [-7.9, 6.09, 41.74], [-10.65, 5.34, 40.8], [-9.78, 0.02, 40.46], [-6.84, 6.92, 39.58], [-8.79, 5.41, 39.22], [-8.76, 0.84, 38.32], [-10.61, 6.9, 37.99], [-7.71, 6.15, 37.09], [-9.67, 4.65, 36.73], [-9.58, 0.08, 35.82], [-0.11, 6.22, 35.49], [-8.62, 5.48, 34.55], [-7.65, 0.1, 34.17], [-10.47, 7.01, 33.49], [-9.56, 1.67, 32.86], [-9.51, 4.79, 32.05], [-8.44, 7.06, 31.64], [-10.75, 6.95, 31.14], [-5.79, 4.65, 45.12], [-5.23, 0.68, 44.58], [-1.33, 6.76, 44.17], [-4.1, 6.07, 43.41], [-3.21, 0.77, 42.78], [-6.0, 7.63, 42.07], [-2.17, 6.09, 41.74], [-4.92, 5.34, 40.8], [-4.05, 0.02, 40.46], [-1.11, 6.92, 39.58], [-3.06, 5.41, 39.22], [-3.03, 0.84, 38.32], [-4.88, 6.9, 37.99], [-1.98, 6.15, 37.09], [-3.94, 4.65, 36.73], [-3.87, 0.08, 35.83], [-5.83, 6.21, 35.47], [-2.88, 5.48, 34.56], [-1.92, 0.1, 34.24], [-4.73, 7.01, 33.41], [-3.77, 1.67, 32.93], [-3.72, 4.72, 32.09], [-2.86, 7.07, 31.74], [-5.12, 6.63, 30.96], [-2.93, 0.83, 45.12], [-2.36, 4.5, 44.58], [-9.92, 2.94, 44.17], [-1.24, 2.25, 43.41], [-0.35, 4.59, 42.78], [-3.14, 3.82, 42.07], [-10.76, 2.28, 41.74], [-2.06, 1.52, 40.8], [-1.19, 3.84, 40.46], [-9.7, 3.1, 39.58], [-0.2, 1.6, 39.22], [-0.16, 4.66, 38.32], [-2.02, 3.09, 37.99], [-10.58, 2.33, 37.09], [-1.08, 0.83, 36.73], [-0.99, 3.9, 35.83], [-2.96, 2.4, 35.48], [-0.02, 1.66, 34.56], [-10.52, 3.92, 34.2], [-1.84, 3.2, 33.44], [-0.94, 5.5, 32.89], [-0.94, 0.97, 32.1], [-11.41, 3.26, 31.69], [-2.23, 2.99, 31.0], [-8.65, 0.83, 45.12], [-8.09, 4.5, 44.58], [-4.19, 2.94, 44.17], [-6.97, 2.25, 43.41], [-6.08, 4.59, 42.78], [-8.87, 3.82, 42.07], [-5.03, 2.28, 41.74], [-7.79, 1.52, 40.8], [-6.92, 3.84, 40.46], [-3.97, 3.1, 39.58], [-5.93, 1.6, 39.22], [-5.89, 4.66, 38.32], [-7.75, 3.09, 37.99], [-4.85, 2.33, 37.09], [-6.81, 0.83, 36.73], [-6.73, 3.89, 35.82], [-8.71, 2.39, 35.49], [-5.76, 1.66, 34.54], [-4.78, 3.91, 34.23], [-7.63, 3.2, 33.48], [-6.68, 5.47, 32.89], [-6.54, 0.91, 31.99], [-5.59, 3.24, 31.8], [-7.88, 3.05, 31.13]], "largest_force_eV_per_A": 0.079}, "run_times": ["structure search with the learned potential PET-MAD and D3 (204 atoms): 367 s on 16 vCPUs (AMD EPYC).", "r²SCAN+rVV10 potentials and edges of a bulk crystal in our DFT code (4 atoms): 10 s on 16 vCPUs (AMD EPYC).", "HSE06 band edges of a bulk crystal in our DFT code (4 atoms): 18 s on 16 vCPUs (AMD EPYC).", "r²SCAN+rVV10 relaxation of a slab in our DFT code, 3 runs (96 to 204 atoms): 84 to 1,371 s each on 16 vCPUs (AMD EPYC).", "r²SCAN+rVV10 single point of a slab in our DFT code (204 atoms): 387 s on 60 vCPUs (AMD EPYC).", "r²SCAN+rVV10 single point of a slab in our DFT code, 2 runs (96 to 108 atoms): 37 to 266 s each on 16 vCPUs (AMD EPYC, Intel Xeon)."]}